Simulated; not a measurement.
{"series": "The cleavage of fcc Cu on (1 1 1), with Ag on Cu sites", "what_changes": "the coverage", "about": "These values are gathered from the members' own records, and the series may have further members that aren't given here. A pair of members is compared in the methods that have both. The methods disagree on it if two put it in opposite orders, each by more than any stated margin, and it's otherwise too close to tell if one is within that margin. Signs are counted likewise. A percentage is null where the mean size is within the margin. Agreement between methods doesn't show that they're right.", "quantities": [{"quantity": "the change in the relaxed work of separation, in eV for each guest", "methods_and_checks": ["The work of separation is the energy to part the crystal at a cut, per unit area, and so is the sum of the two new faces' energies. The rigid one moves the two sides apart with no atom relaxed, and the traction is its slope with the opening. The relaxed work's change for each guest is the guest's energy on the new face less that in the crystal, which is the segregation energy in Rice and Wang's theory of embrittlement. A negative one weakens the crystal. The number of guests is fixed, as in a fast fracture, and every cell is neutral. r²SCAN relaxed a member in VASP 6.6.1 (a patched build), and any other functional is a single point on its structures, strained to its own lattice but for HSE06 and r²SCAN+rVV10. On the cases calculated so far, the main method missed its check against published measurements, most of them taken from abstracts or at second hand: against solutes' measured enthalpies of segregation to elements' surfaces, the sign was right in 63 of 69. The size was off by 85% (0.33 eV) at the median of 30, and typically 1.7 times the measured one, and the order was right in 87% of the pairs whose measurements differ by over 30%."], "members": [{"member": "2.01 per nm²", "r2SCAN": -0.58, "PBEsol": -0.53, "RPBE": -0.48, "r2SCAN+rVV10": -0.56}, {"member": "4.52 per nm²", "r2SCAN": -0.57, "PBEsol": -0.51, "RPBE": -0.47, "r2SCAN+rVV10": -0.55}, {"member": "6.03 per nm²", "r2SCAN": -0.56, "PBEsol": -0.5, "RPBE": -0.47, "r2SCAN+rVV10": -0.54}, {"member": "9.04 per nm²", "r2SCAN": -0.5, "PBEsol": -0.45, "RPBE": -0.41, "r2SCAN+rVV10": -0.48}, {"member": "18.09 per nm²", "r2SCAN": -0.36, "PBEsol": -0.34, "RPBE": -0.3, "r2SCAN+rVV10": -0.35}], "agreement": {"margin": 0.03, "all methods": {"on_each_member's_sign": {"agree": 5, "disagree": 0}, "on_each_pair's_order": {"agree": 7, "disagree": 0, "too_close_to_tell": 3}}, "PBEsol against r2SCAN": {"on_each_member's_sign": {"agree": 5, "disagree": 0}, "on_each_pair's_order": {"agree": 7, "disagree": 0, "too_close_to_tell": 3}, "mean_difference": 0.048, "mean_absolute_difference_as_percent_of_the_mean_size": 9.3, "mean_absolute_difference_in_changes_between_members_as_percent_of_their_mean_size": 17.6}, "RPBE against r2SCAN": {"on_each_member's_sign": {"agree": 5, "disagree": 0}, "on_each_pair's_order": {"agree": 7, "disagree": 0, "too_close_to_tell": 3}, "mean_difference": 0.088, "mean_absolute_difference_as_percent_of_the_mean_size": 17.1, "mean_absolute_difference_in_changes_between_members_as_percent_of_their_mean_size": 17.6}, "r2SCAN+rVV10 against r2SCAN": {"on_each_member's_sign": {"agree": 5, "disagree": 0}, "on_each_pair's_order": {"agree": 7, "disagree": 0, "too_close_to_tell": 3}, "mean_difference": 0.018, "mean_absolute_difference_as_percent_of_the_mean_size": 3.5, "mean_absolute_difference_in_changes_between_members_as_percent_of_their_mean_size": 3.9}}}, {"quantity": "the change in the peak of the rigid traction, in per cent", "methods_and_checks": ["The work of separation is the energy to part the crystal at a cut, per unit area, and so is the sum of the two new faces' energies. The rigid one moves the two sides apart with no atom relaxed, and the traction is its slope with the opening. The relaxed work's change for each guest is the guest's energy on the new face less that in the crystal, which is the segregation energy in Rice and Wang's theory of embrittlement. A negative one weakens the crystal. The number of guests is fixed, as in a fast fracture, and every cell is neutral. r²SCAN relaxed a member in VASP 6.6.1 (a patched build), and any other functional is a single point on its structures, strained to its own lattice but for HSE06 and r²SCAN+rVV10. On the cases calculated so far, the main method missed its check against published measurements, most of them taken from abstracts or at second hand: against solutes' measured enthalpies of segregation to elements' surfaces, the sign was right in 63 of 69. The size was off by 85% (0.33 eV) at the median of 30, and typically 1.7 times the measured one, and the order was right in 87% of the pairs whose measurements differ by over 30%."], "members": [{"member": "2.01 per nm²", "r2SCAN": -4.7, "PBEsol": -4.1, "RPBE": -4.5, "r2SCAN+rVV10": -4.0}, {"member": "4.52 per nm²", "r2SCAN": -11.1, "PBEsol": -8.8, "RPBE": -10.3, "r2SCAN+rVV10": -10.0}, {"member": "6.03 per nm²", "r2SCAN": -14.2, "PBEsol": -11.2, "RPBE": -13.3, "r2SCAN+rVV10": -13.0}, {"member": "9.04 per nm²", "r2SCAN": -20.1, "PBEsol": -15.4, "RPBE": -19.1, "r2SCAN+rVV10": -18.1}, {"member": "18.09 per nm²", "r2SCAN": -34.9, "PBEsol": -28.9, "RPBE": -35.1, "r2SCAN+rVV10": -31.4}], "agreement": {"margin": 1.0, "all methods": {"on_each_member's_sign": {"agree": 5, "disagree": 0}, "on_each_pair's_order": {"agree": 10, "disagree": 0}}, "PBEsol against r2SCAN": {"on_each_member's_sign": {"agree": 5, "disagree": 0}, "on_each_pair's_order": {"agree": 10, "disagree": 0}, "mean_difference": 3.32, "mean_absolute_difference_as_percent_of_the_mean_size": 19.5, "mean_absolute_difference_in_changes_between_members_as_percent_of_their_mean_size": 19.0}, "RPBE against r2SCAN": {"on_each_member's_sign": {"agree": 5, "disagree": 0}, "on_each_pair's_order": {"agree": 10, "disagree": 0}, "mean_difference": 0.54, "mean_absolute_difference_as_percent_of_the_mean_size": 3.6, "mean_absolute_difference_in_changes_between_members_as_percent_of_their_mean_size": 4.5}, "r2SCAN+rVV10 against r2SCAN": {"on_each_member's_sign": {"agree": 5, "disagree": 0}, "on_each_pair's_order": {"agree": 10, "disagree": 0}, "mean_difference": 1.7, "mean_absolute_difference_as_percent_of_the_mean_size": 10.0, "mean_absolute_difference_in_changes_between_members_as_percent_of_their_mean_size": 9.4}}}]}